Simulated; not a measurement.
{"formula": "CdP6N12H4", "space_group": "Cmce", "property": "band gap", "method": {"name": "HSE06, without phonons or spin–orbit coupling, but for the values that name the coupling", "program": "dft", "known_error": "In our tests on crystals other than halides to which it gave 4 to 6 eV, HSE06 missed 14 measured band gaps by 0.4 eV on average, nearly always too narrow, and 28 edges of absorption by as much, either way."}, "notes": ["Coordinates of k are in the reciprocal axes of the conventional cell."], "structure": {"cell": {"a": 8.558, "b": 4.89, "c": 21.94}, "sites": [["Cd", "4a", 0, 0, 0], ["P", "8f", 0, 0.0897, 0.2877], ["P", "16g", 0.1643, 0.001, 0.4093], ["N", "8f", 0, 0.0874, 0.7731], ["N", "8f", 0, 0.1139, 0.4338], ["N", "16g", 0.1509, 0.0166, 0.3323], ["N", "16g", 0.1907, 0.1875, 0.0699], ["H", "16g", 0.2435, -0.006, 0.8108]], "relaxed_in": "r²SCAN", "starting_structure": "a guess, made by putting other elements into another crystal's structure, and relaxing or resizing it with learned potentials"}, "values": {"band_gap_eV": 5.64, "gap_type": "direct", "valence_top_at": "zone-boundary point k = (1, 0, 0)", "conduction_bottom_at": "zone-boundary point k = (1, 0, 0)", "least_direct_gap_eV": 5.64, "band_gap_with_spin_orbit_eV": 5.64}, "ground_state": {"method": "r²SCAN", "program": "dft", "energy_above_hull_meV_per_atom": 0, "band_gap_eV": 4.72, "magnetic_order": "none"}, "notes_on_the_results": {"notes": ["Spin–orbit coupling doesn't change the gap in r²SCAN on this structure, and so is taken not to change HSE06's."]}, "run_times": {"this_property": ["HSE06 single point with band energies (46 atoms, 16 k-points, bands at 6 k-points): 60 s on 16 vCPUs (Intel Xeon).", "r²SCAN+SOC single point with band energies (46 atoms, 24 k-points, with a search for the band edges over many further k-points): 41 s on 16 vCPUs (Intel Xeon).", "Together these used 27 vCPU-minutes.", "Of these, the runs added for a study of the band edges with spin–orbit coupling (methods run: r²SCAN+SOC) used 11 vCPU-minutes.", "A calculation may also rest on runs that weren't added for it."]}}